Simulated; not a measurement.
{"material": "P4₂/nmc ZrO₂(001) on Fd-3m Ge(100)", "family": "junctions of semiconductors and insulators", "design": {"substrate": "Ge", "film": "ZrO2 P4_2/nmc", "fit": 1}, "method": "One abrupt interface between two stoichiometric slabs in vacuum, at 0 K, with the film strained to the substrate. Indices are on the axes of each space group's standard setting. Each crystal was relaxed beforehand in r²SCAN+rVV10 in VASP. The learned potential PET-MAD ranked its faces and endings, and with D3 chose the arrangement, and but for magnetic metals and some other magnets set the film's thinning and inner displacements and each slab's far face, which DFT holds as they are. r²SCAN+rVV10 in our DFT code (PAW, 480 eV, dipole correction) relaxed up to 6 Å on each side of the interface, and the same atoms of each slab alone, for up to three pairs of endings. The values are those of the pair with the highest work of separation less the cost of its two cuts, which is the potential's less what the bare slabs gain in DFT. Band edges are those of the unstrained bulk crystals in HSE06, plus any spin–orbit shift from r²SCAN in VASP, lined up by the atoms' potentials in each slab's middle, and followed to the interface along any field there.", "check_against_measurements": {"summary": "The valence offsets were compared with published measurements on 103 pairs, whatever face was measured, and the conduction offsets on 40, many of them derived from measured gaps. They were 0.91 and 0.93 eV off (root mean square). Half of the valence offsets were within 0.38 eV, but 19 missed by over 1 eV, and the worst by 3.9 eV. Sorted afterwards, those with a face that is said to be made neutral by a partly filled plane, or with a warning of a field, did no better than predicting no change, and those with a gap of over 6 eV were about 1.2 eV off. The work and the dipole are unchecked. About a fifth of the library was added after this comparison: most of its magnets, ordered alloys and semimetals, every crystal of over 24 atoms, and those with Pr, Nd or a noble gas.", "properties": {"valence offset": {"bar": "missed, with a mean error in a change of 0.92 eV, against a bar of 0.35 and 1.76 for predicting no change", "least_change_taken_as_resolved": "0.95 eV"}, "conduction offset": {"bar": "missed, with a mean error in a change of 0.70 eV, against a bar of 0.35 and 1.42 for predicting no change", "least_change_taken_as_resolved": "0.95 eV"}}}, "known_limit": "Our DFT code often warns that a k-mesh, which is shifted off Γ, lacks the crystal's symmetry. For 107 bulk crystals with that warning, the HSE06 gaps were within 0.1 eV of VASP's. Its effect on the slabs is untested.", "warnings": ["Nothing tests how far the two crystals would react in time, or whether this interface could be grown. Other faces, endings or oxygen contents can give very different values."], "substrate": {"formula": "Ge", "space_group": "Fd-3m", "lattice_lengths_A": [5.658, 5.658, 5.658], "face": "(100)", "cells_in_the_ending": 1, "outer_planes_before_relaxing": "Ge, Ge at 1.4 Å, Ge at 2.8 Å", "hse06_gap_eV": 0.67, "r2scan_rvv10_gap_without_spin_orbit_coupling_eV": 0.44, "spin_orbit_coupling_included": true, "bare_ionisation_energy_eV": 4.55, "bare_electron_affinity_eV": 3.88}, "film": {"formula": "ZrO2", "space_group": "P4_2/nmc", "lattice_lengths_A": [3.596, 3.596, 5.201], "face": "(001)", "cells_in_the_ending": 1, "outer_planes_before_relaxing": "O, Zr at 1.0 Å, O at 2.1 Å, O at 2.6 Å", "on_the_relaxed_bare_face": "each element's outermost atom lies at a depth of 0.0 Å for O and 0.9 Å for Zr", "note": "The lattice lengths are the unstrained crystal's, and the bare levels the strained film's.", "hse06_gap_eV": 5.69, "r2scan_rvv10_gap_without_spin_orbit_coupling_eV": 4.58, "spin_orbit_coupling_included": true, "bare_ionisation_energy_eV": 8.9, "bare_electron_affinity_eV": 3.2}, "fit": "5 cells of ZrO₂(001) on 4 of Ge(100), with [120] along [011], in 64.0 Å² and 177 atoms; the film is strained by −0.5% and −0.5% in the plane and +0.4% along its normal", "values": {"valence_offset_eV": -4.45, "conduction_offset_eV": 0.57, "work_of_separation_J_per_m2": 0.81, "shortest_distance_across_A": 1.93, "interface_dipole_eV": -0.1, "alignment": "straddling (type I), with the lower conduction edge in Ge and the higher valence edge in Ge"}, "standard_errors": {}, "definitions": {"valence_offset_eV": "The film's valence edge less the substrate's.", "conduction_offset_eV": "The film's conduction edge less the substrate's.", "work_of_separation_J_per_m2": "The energy to part the interface into two relaxed slabs, with the film still strained.", "shortest_distance_across_A": "The shortest distance between an atom of the substrate and one of the film.", "interface_dipole_eV": "How far joining raises the film's levels against the substrate's, from where a common vacuum level puts them."}, "search": ["the learned potential PET-MAD, with D3's dispersion, relaxed 32 placings, and has a work of separation of 0.89 J/m² for this one", "Ge ends, before relaxing and in one cell of its face, in Ge, Ge at 1.4 Å, Ge at 2.8 Å", "ZrO₂ ends, before relaxing and in one cell of its face, in O, Zr at 1.0 Å, O at 2.1 Å, O at 2.6 Å", "the far face of Ge, away from the interface, is capped with hydrogen, which the count of atoms includes"], "other_endings": [], "bonding": "shortest distance across 1.93 Å (O–Ge, the film's atom first); contacts within 1.17 times their covalent radii and 0.7 Å of both atoms' shortest: O–Ge 3.1 per nm² at 1.93–1.97 Å, Zr–Ge 4.7 per nm² at 2.74–3.21 Å", "structure": {"cell_A": [[8.002, 0.0, 0.0], [0.0, 8.002, 0.0], [0.0, 0.0, 56.0]], "symbols": "Ge Ge Ge Ge Ge Ge Ge Ge Ge Ge Ge Ge Ge Ge Ge Ge H H Ge Ge Ge Ge Ge Ge Ge Ge Ge Ge Ge Ge Ge Ge Ge Ge H H Ge Ge Ge Ge Ge Ge Ge Ge Ge Ge Ge Ge Ge Ge Ge Ge H H Ge Ge Ge Ge Ge Ge Ge Ge Ge Ge Ge Ge Ge Ge Ge Ge H H O Zr O O Zr O O Zr O O Zr O O Zr O O Zr O O Zr O O Zr O O Zr O O Zr O O Zr O O Zr O O Zr O O Zr O O Zr O O Zr O O Zr O O Zr O O Zr O O Zr O O Zr O O Zr O O Zr O O Zr O O Zr O O Zr O O Zr O O Zr O O Zr O O Zr O O Zr O O Zr O O Zr O O Zr O O Zr O", "substrate_atoms": 72, "positions_from_the_learned_potential_A": [[0.01, 2.01, 8.19], [0.0, 0.01, 9.57], [2.0, 0.0, 10.98], [2.0, 2.0, 12.4], [-0.0, 2.0, 13.82], [-0.0, 4.0, 15.23], [2.0, 4.0, 16.65], [2.0, 2.0, 18.06], [0.0, 2.0, 19.47], [0.0, 0.0, 20.89], [2.0, -0.0, 22.3], [2.0, 2.0, 23.72], [7.99, 2.0, 25.21], [0.01, 7.98, 26.66], [2.09, 7.9, 27.96], [2.65, 1.87, 29.29], [1.19, 2.02, 7.25], [6.81, 2.01, 7.25], [0.01, 6.01, 8.19], [0.0, 4.01, 9.57], [2.0, 4.01, 10.98], [2.0, 6.01, 12.4], [-0.0, 6.0, 13.82], [-0.0, 8.0, 15.23], [2.0, 8.0, 16.65], [2.0, 6.0, 18.06], [0.0, 6.0, 19.47], [-0.0, 4.0, 20.89], [2.0, 4.0, 22.3], [2.0, 6.0, 23.72], [7.99, 5.97, 25.2], [0.03, 3.99, 26.72], [2.12, 3.95, 28.04], [2.42, 5.94, 29.43], [1.19, 6.02, 7.25], [6.81, 6.01, 7.25], [4.01, 2.01, 8.19], [4.0, 0.01, 9.57], [6.0, 0.0, 10.98], [6.0, 2.0, 12.4], [4.0, 2.0, 13.82], [4.0, 4.0, 15.23], [6.0, 4.0, 16.65], [6.0, 2.0, 18.06], [4.0, 2.0, 19.47], [4.0, -0.0, 20.89], [6.0, -0.0, 22.3], [6.0, 2.0, 23.72], [4.0, 2.03, 25.08], [3.98, 8.0, 26.41], [5.89, 0.05, 27.92], [5.19, 2.06, 29.18], [5.2, 2.02, 7.25], [2.81, 2.01, 7.25], [4.01, 6.01, 8.19], [4.0, 4.01, 9.57], [6.0, 4.01, 10.98], [6.0, 6.01, 12.4], [4.0, 6.0, 13.82], [4.0, 8.0, 15.23], [6.0, 8.0, 16.65], [6.0, 6.0, 18.06], [4.0, 6.0, 19.47], [4.0, 4.0, 20.89], [6.0, 4.0, 22.3], [6.0, 6.0, 23.72], [4.01, 5.99, 25.07], [4.01, 4.02, 26.49], [5.92, 4.12, 28.06], [4.93, 6.16, 29.21], [5.2, 6.02, 7.25], [2.81, 6.01, 7.25], [0.58, 2.74, 48.75], [6.98, 3.54, 47.8], [7.78, 5.14, 46.85], [0.58, 2.74, 46.13], [1.39, 4.33, 45.15], [7.8, 5.14, 44.14], [0.6, 2.74, 43.54], [7.0, 3.54, 42.53], [7.8, 5.14, 41.48], [0.6, 2.74, 40.96], [1.4, 4.34, 39.92], [7.8, 5.14, 38.87], [0.6, 2.74, 38.35], [7.0, 3.54, 37.31], [7.78, 5.15, 36.24], [0.57, 2.75, 35.68], [1.37, 4.35, 34.71], [7.73, 5.06, 33.64], [0.53, 2.73, 32.95], [6.94, 3.56, 32.09], [7.67, 5.01, 31.0], [5.38, 4.34, 48.75], [3.78, 5.14, 47.8], [4.58, 6.74, 46.85], [5.38, 4.34, 46.13], [6.19, 5.93, 45.15], [4.6, 6.74, 44.14], [5.4, 4.34, 43.54], [3.8, 5.14, 42.53], [4.6, 6.74, 41.48], [5.4, 4.34, 40.96], [6.2, 5.94, 39.92], [4.6, 6.74, 38.87], [5.4, 4.34, 38.35], [3.8, 5.14, 37.31], [4.58, 6.75, 36.24], [5.38, 4.36, 35.7], [6.18, 5.97, 34.7], [4.58, 6.75, 33.63], [5.34, 4.29, 33.03], [3.69, 5.1, 32.1], [5.1, 6.56, 31.06], [6.98, 7.54, 48.75], [5.38, 0.34, 47.8], [6.18, 1.94, 46.85], [6.99, 7.54, 46.13], [7.79, 1.13, 45.15], [6.2, 1.94, 44.14], [7.0, 7.55, 43.54], [5.4, 0.34, 42.53], [6.2, 1.94, 41.48], [7.0, 7.54, 40.96], [7.8, 1.14, 39.92], [6.2, 1.94, 38.87], [7.0, 7.54, 38.35], [5.4, 0.34, 37.31], [6.17, 1.96, 36.24], [6.98, 7.56, 35.72], [7.79, 1.13, 34.7], [6.14, 1.85, 33.62], [7.01, 7.47, 33.1], [5.43, 0.31, 32.18], [5.98, 1.97, 30.94], [3.78, 1.14, 48.75], [2.18, 1.94, 47.8], [2.98, 3.54, 46.85], [3.78, 1.14, 46.13], [4.59, 2.73, 45.15], [2.99, 3.54, 44.14], [3.8, 1.14, 43.54], [2.2, 1.94, 42.53], [3.0, 3.54, 41.48], [3.8, 1.14, 40.96], [4.6, 2.74, 39.92], [3.0, 3.54, 38.87], [3.8, 1.14, 38.35], [2.2, 1.94, 37.31], [2.99, 3.54, 36.27], [3.78, 1.15, 35.64], [4.58, 2.79, 34.71], [2.98, 3.58, 33.73], [3.73, 1.04, 32.86], [2.06, 1.79, 31.99], [3.0, 3.53, 31.23], [2.18, 5.94, 48.75], [0.58, 6.74, 47.8], [1.38, 0.34, 46.85], [2.18, 5.94, 46.13], [2.99, 7.53, 45.15], [1.39, 0.34, 44.14], [2.2, 5.95, 43.54], [0.6, 6.74, 42.53], [1.4, 0.34, 41.48], [2.2, 5.94, 40.96], [3.0, 7.54, 39.92], [1.4, 0.34, 38.87], [2.2, 5.94, 38.35], [0.6, 6.74, 37.31], [1.38, 0.34, 36.26], [2.18, 5.94, 35.71], [2.96, 7.55, 34.69], [1.42, 0.42, 33.7], [2.13, 5.97, 33.06], [0.52, 6.58, 31.99], [0.89, 0.31, 31.14]], "relaxed_positions_A": [[0.01, 2.01, 8.19], [0.0, 0.01, 9.57], [2.0, 0.0, 10.98], [2.0, 2.0, 12.4], [0.0, 2.0, 13.82], [0.0, 4.0, 15.23], [2.0, 4.0, 16.65], [2.0, 2.0, 18.06], [0.0, 2.0, 19.47], [0.0, 0.0, 20.89], [2.0, 0.0, 22.3], [2.0, 2.0, 23.72], [7.98, 2.0, 25.21], [0.02, 7.97, 26.63], [2.09, 7.92, 27.94], [2.65, 1.85, 29.31], [1.19, 2.02, 7.25], [6.81, 2.01, 7.25], [0.01, 6.01, 8.19], [0.0, 4.01, 9.57], [2.0, 4.01, 10.98], [2.0, 6.01, 12.4], [0.0, 6.0, 13.82], [0.0, 8.0, 15.23], [2.0, 8.0, 16.65], [2.0, 6.0, 18.06], [0.0, 6.0, 19.47], [0.0, 4.0, 20.89], [2.0, 4.0, 22.3], [2.0, 6.0, 23.72], [8.0, 5.97, 25.19], [0.03, 3.99, 26.71], [2.09, 3.95, 28.08], [2.42, 5.98, 29.45], [1.19, 6.02, 7.25], [6.81, 6.01, 7.25], [4.01, 2.01, 8.19], [4.0, 0.01, 9.57], [6.0, 0.0, 10.98], [6.0, 2.0, 12.4], [4.0, 2.0, 13.82], [4.0, 4.0, 15.23], [6.0, 4.0, 16.65], [6.0, 2.0, 18.06], [4.0, 2.0, 19.47], [4.0, 0.0, 20.89], [6.0, 0.0, 22.3], [6.0, 2.0, 23.72], [4.0, 2.03, 25.1], [3.99, 7.99, 26.42], [5.92, 0.04, 27.95], [5.17, 2.04, 29.16], [5.2, 2.02, 7.25], [2.81, 2.01, 7.25], [4.01, 6.01, 8.19], [4.0, 4.01, 9.57], [6.0, 4.01, 10.98], [6.0, 6.01, 12.4], [4.0, 6.0, 13.82], [4.0, 8.0, 15.23], [6.0, 8.0, 16.65], [6.0, 6.0, 18.06], [4.0, 6.0, 19.47], [4.0, 4.0, 20.89], [6.0, 4.0, 22.3], [6.0, 6.0, 23.72], [4.01, 5.98, 25.08], [3.98, 4.02, 26.52], [5.92, 4.12, 28.08], [4.93, 6.16, 29.2], [5.2, 6.02, 7.25], [2.81, 6.01, 7.25], [0.54, 2.76, 48.74], [6.94, 3.56, 47.78], [7.74, 5.16, 46.84], [0.54, 2.76, 46.11], [1.35, 4.36, 45.14], [7.75, 5.17, 44.13], [0.56, 2.77, 43.53], [6.96, 3.57, 42.51], [7.76, 5.17, 41.47], [0.55, 2.77, 40.95], [1.35, 4.37, 39.9], [7.76, 5.17, 38.86], [0.55, 2.77, 38.34], [6.96, 3.57, 37.29], [7.75, 5.17, 36.26], [0.55, 2.76, 35.68], [1.34, 4.37, 34.69], [7.72, 5.11, 33.65], [0.52, 2.78, 32.95], [6.92, 3.6, 32.05], [7.64, 5.08, 31.0], [5.34, 4.36, 48.74], [3.74, 5.16, 47.78], [4.54, 6.76, 46.84], [5.34, 4.36, 46.11], [6.15, 5.96, 45.14], [4.55, 6.77, 44.13], [5.36, 4.37, 43.53], [3.75, 5.17, 42.51], [4.55, 6.77, 41.47], [5.35, 4.37, 40.95], [6.15, 5.97, 39.9], [4.55, 6.77, 38.86], [5.35, 4.37, 38.34], [3.75, 5.17, 37.29], [4.56, 6.77, 36.26], [5.36, 4.37, 35.7], [6.16, 5.98, 34.66], [4.55, 6.79, 33.65], [5.34, 4.35, 33.03], [3.68, 5.17, 32.08], [5.07, 6.62, 31.07], [6.94, 7.57, 48.74], [5.34, 0.36, 47.78], [6.14, 1.96, 46.84], [6.94, 7.56, 46.11], [7.75, 1.16, 45.14], [6.15, 1.97, 44.13], [6.96, 7.57, 43.53], [5.35, 0.37, 42.51], [6.15, 1.97, 41.47], [6.96, 7.57, 40.95], [7.76, 1.17, 39.9], [6.15, 1.97, 38.86], [6.96, 7.57, 38.34], [5.35, 0.37, 37.29], [6.15, 1.97, 36.26], [6.96, 7.57, 35.71], [7.77, 1.15, 34.66], [6.12, 1.9, 33.63], [6.98, 7.51, 33.1], [5.42, 0.36, 32.14], [5.97, 2.01, 30.96], [3.74, 1.16, 48.74], [2.14, 1.96, 47.78], [2.94, 3.56, 46.84], [3.74, 1.16, 46.11], [4.55, 2.76, 45.14], [2.95, 3.57, 44.13], [3.76, 1.17, 43.53], [2.15, 1.97, 42.51], [2.95, 3.57, 41.47], [3.75, 1.17, 40.95], [4.55, 2.77, 39.9], [2.95, 3.57, 38.86], [3.75, 1.17, 38.34], [2.15, 1.97, 37.29], [2.96, 3.56, 36.29], [3.76, 1.17, 35.67], [4.56, 2.8, 34.68], [2.96, 3.61, 33.75], [3.72, 1.1, 32.91], [2.08, 1.86, 31.99], [3.02, 3.58, 31.27], [2.14, 5.96, 48.74], [0.54, 6.76, 47.78], [1.34, 0.36, 46.84], [2.14, 5.96, 46.11], [2.95, 7.56, 45.14], [1.35, 0.37, 44.13], [2.16, 5.97, 43.53], [0.55, 6.77, 42.51], [1.35, 0.37, 41.47], [2.15, 5.97, 40.95], [2.95, 7.57, 39.9], [1.35, 0.37, 38.86], [2.15, 5.97, 38.34], [0.55, 6.77, 37.29], [1.36, 0.36, 36.27], [2.15, 5.97, 35.71], [2.94, 7.57, 34.68], [1.39, 0.44, 33.71], [2.12, 6.01, 33.07], [0.53, 6.64, 31.96], [0.84, 0.39, 31.17]], "largest_force_eV_per_A": 0.074}, "run_times": ["structure search with the learned potential PET-MAD and D3 (177 atoms): 282 s on 16 vCPUs (Intel Xeon).", "r²SCAN+rVV10 potentials and edges of a bulk crystal in our DFT code, 2 runs (2 to 6 atoms): 3 to 4 s each on 16 vCPUs (AMD EPYC).", "HSE06 band edges of a bulk crystal in our DFT code, 2 runs (2 to 6 atoms): 4 to 6 s each on 16 vCPUs (AMD EPYC).", "r²SCAN+rVV10 relaxation of a slab in our DFT code, 3 runs (72 to 177 atoms): 50 to 497 s each on 16 vCPUs (AMD EPYC).", "r²SCAN+rVV10 single point of a slab in our DFT code (177 atoms): 154 s on 60 vCPUs (AMD EPYC).", "r²SCAN+rVV10 single point of a slab in our DFT code, 2 runs (72 to 105 atoms): 63 to 77 s each on 16 vCPUs (AMD EPYC)."]}